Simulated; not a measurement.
{"reaction": "Al(CH3CH(CH3)O)(CH3)2 + Si(NH2)4 → Al(CH3CH(CH3)O)(CH3)(NH2) + Si(CH3)(NH2)3", "site": "Si(NH2)4 stands for an amino group. The surface is silicon nitride.", "what": "Exchange. It breaks Al–C and Si–N, and makes Al–N and Si–C.", "abbreviations": {"CH3CH(CH3)O": "isopropoxide"}, "about": "In area-selective deposition, unwanted growth often starts at a few sites or flaws of the surface that should stay bare. This is one first reaction at such a site, of a precursor, a fragment of one, an inhibitor, a co-reactant or a by-product. The second reactant is a small molecule that stands for one site of a surface, and its other groups only cap the bonds that would go on into the solid. It's free in the gas, so it lacks the solid's stiffness, crowding and neighbouring sites, and a cap that bends round and binds can set a value or a trend. Each molecule is taken as a monomer, though some dimerise, as many of Al's do. The entropies and rates are those of two free molecules, so they don't give a chance of sticking to a surface. The reaction was listed by rule, so the same pair may react faster in another way, and its molecules may never have been made. A complex may be held by a cap, and needn't be the lowest. Formulas show which atoms were joined at the start, and no multiple bonds.", "method": {"program": "PySCF 2.15.1, in Gaussian basis sets with density fitting. Elements beyond Kr have scalar-relativistic core potentials, and lighter ones no relativity.", "search": "The learned potential OrbMol-v2 searched each molecule's shapes, conformers and spins. It sought the path from random guesses with the bonds half made, and by drawing the free molecules together, and followed each saddle down on both sides. Isomers of one complex are taken to interconvert freely.", "structures": "The lowest few forms of each molecule and the lowest path's saddles were relaxed in ωB97X-D3(BJ), in def2-TZVP with def2-SVP on C and H. So were that path's intermediates, and the reactants' complex and the deepest one where the potential binds them by over 34 kJ/mol, in one whole spin. That functional also gave the harmonic vibrations (by finite differences), the dipoles, the Mayer bond orders and the Hirshfeld charges, whose free atoms are spherical, spin-restricted Hartree–Fock ones.", "energies": "Single points on those structures in def2-TZVPD, with no counterpoise correction. ωB97M-V is the main method, and each molecule has the spin that is lowest in it. Open shells are unrestricted, and so is a singlet saddle, pair's complex or molecule with a partly filled d shell, where ωB97X-D3(BJ) finds that lower. Those states were tested for stability only in that functional, from which the others start. The d⁰ molecules of Cr, Ru and Os were tested too, unless a doubt says otherwise, but are taken as open shells only where all four functionals prefer that by 8 kJ/mol or more, since exact exchange favours it. Other singlet molecules are restricted and untested. r²SCAN has no exact exchange, and usually puts barriers too low. Spin–orbit coupling is left out, but for the levels of free O, OH and halogen atoms, which are from separate first-order PBE0 runs in our DFT code.", "CCSD(T)": "On restricted Hartree–Fock orbitals with a frozen core, in def2-TZVPP, plus MP2's change on going to def2-QZVPP. It isn't extrapolated to a complete basis. Transition metals' outer s and p shells, and the d shells of Ga to Br and In to I, are correlated in these valence bases with no counterpoise correction, which overbinds their saddles and complexes (by up to 26 kJ/mol, or 39%, in a few tests in MP2).", "thermal_terms": "Ideal gases at 1 bar, of rigid rotors with unscaled harmonic vibrations, each in one conformer. The entropy of modes under about 100 cm⁻¹ is damped by Grimme's formula. All the methods share these terms.", "rates": "Transition-state theory from the free reactants over each saddle, with Eckart's tunnelling. That is in series with their meeting, as hard spheres 5 Å across, and with the products' parting, by detailed balance with such a meeting (or for a single product, with its falling apart at kT/h). They're forward rates, in the limit of high pressure, with any complex in a steady state. An error of 10 kJ/mol changes one eightfold at 300 °C. The shared entropies' error can be tenfold too, and isn't in the spread."}, "known_errors": ["Against measurements on small molecules, ωB97M-V missed three of our five marks. Its reaction enthalpies are off by 7 kJ/mol on average (8%) in 27 cases with no transition metal, which passed, and by 20 (24%) in 14 with one, which missed. Its 16 rates of abstraction are off threefold on average, which passed. Its 12 other rates are off twentyfold, and their changes between like cases by 106%, which missed. The worst are its only two of transition metals: Ti(NMe2)4 with NH3 is ten million times too slow, for no known reason, and Fe(CO)4 with H2, which changes spin, 20,000 times too fast. Its 20 activation energies are off by 7 kJ/mol (42%), which missed. In that order CCSD(T), which lacks that Ti case, is off by 6%, 16%, elevenfold, eightfold and 21%. Four more cases have no calculated rate. Nearly all the rates are of silanes and germanes, and none is of Mo, W, Ru, Rh or Ir, nor of an exchange between centres, a silylation, an addition to an oxo or a transfer of O.", "In 47 random cases with a rate, most of them small, a separate search from other random starts gave one over ten times higher in 1 (2%), by 300,000 times, and over ten times lower in 2.", "DFT refines only the potential's lowest saddle for a stage, unless that fails. ", "No site's model was checked against a measurement on a surface. So a small difference between two sites may be chance."], "molecules": {"Al(CH3CH(CH3)O)(CH3)2": {"spin": "singlet", "reacting_bonds": ["Al–C 1.95 Å, order 1.08"], "charges_e": ["Al +0.61"], "dipole_D": 0.99, "symmetry_number": 1}, "Si(NH2)4": {"spin": "singlet", "reacting_bonds": ["Si–N 1.72 Å, order 1.18"], "charges_e": ["Si +0.46"], "dipole_D": 0.01, "symmetry_number": 4}, "Al(CH3CH(CH3)O)(CH3)(NH2)": {"spin": "singlet", "reacting_bonds": ["Al–N 1.78 Å, order 1.18"], "charges_e": ["Al +0.60"], "dipole_D": 1.42, "symmetry_number": 1}, "Si(CH3)(NH2)3": {"spin": "singlet", "reacting_bonds": ["Si–C 1.87 Å, order 1.12"], "charges_e": ["Si +0.45"], "dipole_D": 0.77, "symmetry_number": 1}}, "reaction_enthalpy_at_298_K_kJ_mol": {"ωB97M-V": -19.5, "PW6B95-D3(BJ)": -20.7, "PBE0-D3(BJ)": -20.0, "r²SCAN-D4": -20.8, "CCSD(T)": -20.5, "range": "1.3 kJ/mol, 6% of their mean size", "signs": "agree"}, "of_which_zero_point_kJ_mol": 0.3, "reaction_entropy_at_298_K_J_mol_K": -1.7, "ωB97M-V_reaction_free_energy_at_1_bar_kJ_mol": {"100 °C": -19.2, "200 °C": -19.5, "300 °C": -19.8, "400 °C": -20.3}, "paths": [{"whole_spin": "singlet", "tries": 224, "path": "The lowest found. A lower one may exist.", "stages": [{"imaginary_mode_cm-1": "217i", "enthalpy_over_the_free_reactants_at_298_K_kJ_mol": {"ωB97M-V": 27.3, "PW6B95-D3(BJ)": 16.8, "PBE0-D3(BJ)": 21.8, "r²SCAN-D4": 24.7, "range": "10.5 kJ/mol, 46% of their mean size", "signs": "agree"}, "of_which_zero_point_kJ_mol": 14.2, "entropy_at_298_K_J_mol_K": -233.4, "parting": ["Al–C 2.25 Å, order 0.61", "Si–N 1.80 Å, order 0.93"], "forming": ["Al–N 2.01 Å, order 0.56", "Si–C 2.53 Å, order 0.34"], "other_bonds_between_the_two": ["Al–Si 2.59 Å, order 0.15", "Al–N 2.07 Å, order 0.52"], "charge_on_the_first_reactants_atoms_e": -0.32, "structure_Å": "Al 0.00 0.00 0.00; C -1.46 1.32 -0.16; H -1.72 1.48 -1.22; H -2.39 1.01 0.35; H -1.17 2.31 0.24; C 1.57 1.53 -0.51; H 0.86 1.87 -1.29; H 1.62 2.37 0.20; H 2.53 1.51 -1.06; C -2.40 -3.33 0.43; H -2.38 -3.52 -0.65; H -1.66 -4.00 0.91; H -3.40 -3.58 0.82; C -2.04 -1.87 0.71; H -2.81 -1.24 0.24; C -2.06 -1.58 2.22; H -1.83 -0.51 2.41; H -3.04 -1.80 2.66; H -1.30 -2.19 2.73; O -0.78 -1.60 0.16; N 1.12 -0.11 1.66; H 0.88 -0.80 2.36; H 1.23 0.80 2.08; Si 2.46 -0.59 0.55; N 3.91 0.28 0.65; H 4.78 -0.21 0.75; H 4.01 1.25 0.39; N 2.99 -2.15 1.11; H 3.48 -2.22 1.99; H 2.39 -2.95 0.98; N 1.52 -1.09 -0.89; H 1.35 -2.08 -1.01; H 1.85 -0.67 -1.75"}], "lowest_complexes_found": [{"what": "the products' complex", "enthalpy_over_the_free_reactants_at_298_K_kJ_mol": {"ωB97M-V": -130.5, "PW6B95-D3(BJ)": -128.9, "PBE0-D3(BJ)": -133.7, "r²SCAN-D4": -133.7, "range": "4.8 kJ/mol, 4% of their mean size", "signs": "agree"}, "entropy_at_298_K_J_mol_K": -180.0, "parting": ["Al–C 3.66 Å, order 0.00", "Si–N 4.59 Å, order 0.00"], "forming": ["Al–N 1.81 Å, order 1.17", "Si–C 1.86 Å, order 1.17"], "other_bonds_between_the_two": ["Al–N 2.02 Å, order 0.57"], "charge_on_the_first_reactants_atoms_e": -0.08}, {"what": "the reactants' complex", "enthalpy_over_the_free_reactants_at_298_K_kJ_mol": {"ωB97M-V": -116.6, "PW6B95-D3(BJ)": -115.1, "PBE0-D3(BJ)": -120.5, "r²SCAN-D4": -119.8, "range": "5.4 kJ/mol, 5% of their mean size", "signs": "agree"}, "entropy_at_298_K_J_mol_K": -203.4, "parting": ["Al–C 1.97 Å, order 1.05", "Si–N 1.80 Å, order 0.92"], "forming": ["Al–N 2.05 Å, order 0.55", "Si–C 3.71 Å, order 0.00"], "charge_on_the_first_reactants_atoms_e": -0.25}]}], "rates": {"°C": [100, 200, 300, 400], "log10_rate_constant_cm3_per_molecule_and_s": {"ωB97M-V": [-22.4, -21.4, -20.7, -20.2], "PW6B95-D3(BJ)": [-20.9, -20.2, -19.7, -19.4], "PBE0-D3(BJ)": [-21.6, -20.8, -20.2, -19.8], "r²SCAN-D4": [-22.0, -21.1, -20.4, -20.0], "range": [1.5, 1.2, 1.0, 0.8]}, "ωB97M-V_log10_chance_per_collision": [-12.9, -11.9, -11.3, -10.8], "ωB97M-V_limited_at_300_°C_by": "a saddle", "ωB97M-V_tunnelling_factor_at_the_highest_saddle": [1.0, 1.0, 1.0, 1.0]}, "doubts": ["Some of these results are doubtful; see the notes after them."], "notes_on_the_results": {"doubts": ["The pair has a bound form at -130 kJ/mol in ωB97M-V, far under both the free reactants and the products. Unless only a cap holds that, the molecule may stay on the site instead, or react in another way.", "The highest saddle is also held by another of the model's groups (Al–N 2.07 Å, order 0.52). Unless that is a neighbouring group of the site itself, a surface may not offer it, so the saddle may lie too low."]}, "run_times": ["search over shapes, conformers and spins, with the learned potential OrbMol-v2, 4 runs (13 to 20 atoms): 44 to 70 s each on 4 vCPUs (AMD EPYC).", "ωB97X-D3(BJ) relaxations and vibrations, and single points in four functionals, in PySCF, 4 runs (13 to 20 atoms): 249 to 755 s each on 8 vCPUs (AMD EPYC).", "search for a reaction's path, with the learned potential OrbMol-v2, 2 runs (33 atoms): 1,631 to 1,892 s each on 16 vCPUs (AMD EPYC).", "ωB97X-D3(BJ) saddle search and vibrations, and single points in four functionals, in PySCF (33 atoms): 4,321 s on 16 vCPUs (AMD EPYC).", "ωB97X-D3(BJ) relaxation of a complex, its vibrations, and single points in four functionals, in PySCF, 2 runs (33 atoms): 3,775 to 4,774 s each on 16 vCPUs (AMD EPYC).", "CCSD(T) in a triple-zeta basis, and MP2 in that and a quadruple-zeta one, in PySCF, 2 runs (19 to 20 atoms): 2,099 to 2,306 s each on 16 vCPUs (Intel Xeon).", "CCSD(T) in a triple-zeta basis, and MP2 in that and a quadruple-zeta one, in PySCF, 2 runs (13 to 14 atoms): 524 to 657 s each on 8 vCPUs (AMD EPYC)."]}